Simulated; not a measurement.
{"series": "Wet etching by HF with H₃O⁺, with 3 further water molecules: Si–OSiH₃, with OH or OSiH₃ on the centre", "what_changes": "the number of OSiH₃ groups on the centre", "about": "These values are gathered from the members' own records, and the series may have further members that aren't given here. A pair of members is compared in the methods that have both. The methods disagree on it if two put it in opposite orders, each by more than any stated margin, and it's otherwise too close to tell if one is within that margin. Signs are counted likewise. A percentage is null where the mean size is within the margin. Agreement between methods doesn't show that they're right.", "quantities": [{"quantity": "the free-energy barrier at 25 °C, in kJ/mol, as the largest rise from the separate reactants, their complex or an intermediate", "methods_and_checks": ["Each cluster is a free molecule, whose name gives the bond that breaks after a dash, or as atoms 1 and 2 of its SMILES, and one step's rate isn't a film's etch rate. The functionals' values are def2-TZVPD single points by PySCF 2.15.1, in SMD water unless another continuum is named, on B3LYP-D4's structures, which a learned potential proposed, and with B3LYP-D4's vibrations. Any CCSD(T) is Psi4 1.11's DLPNO, with MP2's correction to the basis limit and ωB97M-V's solvation. The separate reactants are the cluster alone, and the etchant with its waters, each at 1 mol/L but for water, which is pure. Every method's barrier is along the path whose top is the lowest found by ωB97M-V, though it may start from a minimum beside that path, and every method's highest free energy is on that same path, which needn't be the lowest by the other methods. These calculations missed their check against measurements. ωB97M-V's barriers are 13 kJ/mol (17%) off on average for molecules in water, and order 49 of 53 clearly different pairs rightly, but its differences are about as far off as the measured ones are large. Against films' etch rates it's 27 kJ/mol (30%) off for Si, Ge and their compounds, and 44 (54%) too low for metals' oxides. It orders only 24 of 35 clear pairs of films rightly, and wrongly makes nitride faster than silica in dilute HF, and Ge slower than Si in H₂O₂.", "The etchant's parts start together, and the cost of bringing them together from a dilute bath is left out."], "members": [{"member": "Si(OH)₃–OSiH₃", "note": "Associative. Its zero leaves out the coming together of HF and H₃O⁺ from a dilute bath, whose free energy is +21 kJ/mol by ωB97M-V at 1 mol/L, from three waters round each.", "ωB97M-V": 62.5, "PBE0-D3(BJ)": 65.8, "r²SCAN-D4": 60.1, "LC-ωPBE-D3(BJ)": 67.4, "CCSD(T)": 70.0, "ωB97M-V in C-PCM": 73.5}, {"member": "Si(OSiH₃)(OH)₂–OSiH₃", "note": "Associative. Its zero leaves out the coming together of HF and H₃O⁺ from a dilute bath, whose free energy is +21 kJ/mol by ωB97M-V at 1 mol/L, from three waters round each.", "ωB97M-V": 67.7, "PBE0-D3(BJ)": 72.6, "r²SCAN-D4": 63.9, "LC-ωPBE-D3(BJ)": 72.7, "CCSD(T)": 78.1, "ωB97M-V in C-PCM": 78.0}, {"member": "Si(OSiH₃)₂(OH)–OSiH₃", "note": "Associative. Its zero leaves out the coming together of HF and H₃O⁺ from a dilute bath, whose free energy is +21 kJ/mol by ωB97M-V at 1 mol/L, from three waters round each.", "ωB97M-V": 68.4, "PBE0-D3(BJ)": 73.9, "r²SCAN-D4": 66.9, "LC-ωPBE-D3(BJ)": 73.8, "CCSD(T)": 78.2, "ωB97M-V in C-PCM": 80.4}, {"member": "Si(OSiH₃)₃–OSiH₃", "note": "Associative. Its zero leaves out the coming together of HF and H₃O⁺ from a dilute bath, whose free energy is +21 kJ/mol by ωB97M-V at 1 mol/L, from three waters round each.", "ωB97M-V": 74.0, "PBE0-D3(BJ)": 82.4, "r²SCAN-D4": 73.2, "LC-ωPBE-D3(BJ)": 78.0, "ωB97M-V in C-PCM": 94.3}], "agreement": {"margin": 4.0, "all methods": {"on_each_member's_sign": {"agree": 4, "disagree": 0}, "on_each_pair's_order": {"agree": 4, "disagree": 0, "too_close_to_tell": 2}}, "PBE0-D3(BJ) against ωB97M-V": {"on_each_member's_sign": {"agree": 4, "disagree": 0}, "on_each_pair's_order": {"agree": 5, "disagree": 0, "too_close_to_tell": 1}, "mean_difference": 5.52, "mean_absolute_difference_as_percent_of_the_mean_size": 8.1, "mean_absolute_difference_in_changes_between_members_as_percent_of_their_mean_size": 45.2}, "r²SCAN-D4 against ωB97M-V": {"on_each_member's_sign": {"agree": 4, "disagree": 0}, "on_each_pair's_order": {"agree": 4, "disagree": 0, "too_close_to_tell": 2}, "mean_difference": -2.12, "mean_absolute_difference_as_percent_of_the_mean_size": 3.1, "mean_absolute_difference_in_changes_between_members_as_percent_of_their_mean_size": 28.1}, "LC-ωPBE-D3(BJ) against ωB97M-V": {"on_each_member's_sign": {"agree": 4, "disagree": 0}, "on_each_pair's_order": {"agree": 5, "disagree": 0, "too_close_to_tell": 1}, "mean_difference": 4.82, "mean_absolute_difference_as_percent_of_the_mean_size": 7.1, "mean_absolute_difference_in_changes_between_members_as_percent_of_their_mean_size": 12.2}, "ωB97M-V in C-PCM against ωB97M-V": {"on_each_member's_sign": {"agree": 4, "disagree": 0}, "on_each_pair's_order": {"agree": 5, "disagree": 0, "too_close_to_tell": 1}, "mean_difference": 13.4, "mean_absolute_difference_as_percent_of_the_mean_size": 19.7, "mean_absolute_difference_in_changes_between_members_as_percent_of_their_mean_size": 88.1}, "CCSD(T) against ωB97M-V": {"on_each_member's_sign": {"agree": 3, "disagree": 0}, "on_each_pair's_order": {"agree": 2, "disagree": 0, "too_close_to_tell": 1}, "mean_difference": 9.23, "mean_absolute_difference_as_percent_of_the_mean_size": 13.9, "mean_absolute_difference_in_changes_between_members_as_percent_of_their_mean_size": null}}}, {"quantity": "the path's highest free energy above the separate reactants at 25 °C, in kJ/mol", "methods_and_checks": ["Each cluster is a free molecule, whose name gives the bond that breaks after a dash, or as atoms 1 and 2 of its SMILES, and one step's rate isn't a film's etch rate. The functionals' values are def2-TZVPD single points by PySCF 2.15.1, in SMD water unless another continuum is named, on B3LYP-D4's structures, which a learned potential proposed, and with B3LYP-D4's vibrations. Any CCSD(T) is Psi4 1.11's DLPNO, with MP2's correction to the basis limit and ωB97M-V's solvation. The separate reactants are the cluster alone, and the etchant with its waters, each at 1 mol/L but for water, which is pure. Every method's barrier is along the path whose top is the lowest found by ωB97M-V, though it may start from a minimum beside that path, and every method's highest free energy is on that same path, which needn't be the lowest by the other methods. These calculations missed their check against measurements. ωB97M-V's barriers are 13 kJ/mol (17%) off on average for molecules in water, and order 49 of 53 clearly different pairs rightly, but its differences are about as far off as the measured ones are large. Against films' etch rates it's 27 kJ/mol (30%) off for Si, Ge and their compounds, and 44 (54%) too low for metals' oxides. It orders only 24 of 35 clear pairs of films rightly, and wrongly makes nitride faster than silica in dilute HF, and Ge slower than Si in H₂O₂.", "The etchant's parts start together, and the cost of bringing them together from a dilute bath is left out."], "members": [{"member": "Si(OH)₃–OSiH₃", "ωB97M-V": 62.5, "PBE0-D3(BJ)": 65.8, "r²SCAN-D4": 60.1, "LC-ωPBE-D3(BJ)": 67.4, "CCSD(T)": 70.0, "ωB97M-V in C-PCM": 73.5}, {"member": "Si(OSiH₃)(OH)₂–OSiH₃", "ωB97M-V": 67.7, "PBE0-D3(BJ)": 72.6, "r²SCAN-D4": 63.9, "LC-ωPBE-D3(BJ)": 72.7, "CCSD(T)": 78.1, "ωB97M-V in C-PCM": 78.0}, {"member": "Si(OSiH₃)₂(OH)–OSiH₃", "ωB97M-V": 68.4, "PBE0-D3(BJ)": 73.9, "r²SCAN-D4": 66.9, "LC-ωPBE-D3(BJ)": 73.8, "CCSD(T)": 78.2, "ωB97M-V in C-PCM": 80.4}, {"member": "Si(OSiH₃)₃–OSiH₃", "ωB97M-V": 74.0, "PBE0-D3(BJ)": 82.4, "r²SCAN-D4": 73.2, "LC-ωPBE-D3(BJ)": 78.0, "ωB97M-V in C-PCM": 94.3}], "agreement": {"margin": 4.0, "all methods": {"on_each_member's_sign": {"agree": 4, "disagree": 0}, "on_each_pair's_order": {"agree": 4, "disagree": 0, "too_close_to_tell": 2}}, "PBE0-D3(BJ) against ωB97M-V": {"on_each_member's_sign": {"agree": 4, "disagree": 0}, "on_each_pair's_order": {"agree": 5, "disagree": 0, "too_close_to_tell": 1}, "mean_difference": 5.52, "mean_absolute_difference_as_percent_of_the_mean_size": 8.1, "mean_absolute_difference_in_changes_between_members_as_percent_of_their_mean_size": 45.2}, "r²SCAN-D4 against ωB97M-V": {"on_each_member's_sign": {"agree": 4, "disagree": 0}, "on_each_pair's_order": {"agree": 4, "disagree": 0, "too_close_to_tell": 2}, "mean_difference": -2.12, "mean_absolute_difference_as_percent_of_the_mean_size": 3.1, "mean_absolute_difference_in_changes_between_members_as_percent_of_their_mean_size": 28.1}, "LC-ωPBE-D3(BJ) against ωB97M-V": {"on_each_member's_sign": {"agree": 4, "disagree": 0}, "on_each_pair's_order": {"agree": 5, "disagree": 0, "too_close_to_tell": 1}, "mean_difference": 4.82, "mean_absolute_difference_as_percent_of_the_mean_size": 7.1, "mean_absolute_difference_in_changes_between_members_as_percent_of_their_mean_size": 12.2}, "ωB97M-V in C-PCM against ωB97M-V": {"on_each_member's_sign": {"agree": 4, "disagree": 0}, "on_each_pair's_order": {"agree": 5, "disagree": 0, "too_close_to_tell": 1}, "mean_difference": 13.4, "mean_absolute_difference_as_percent_of_the_mean_size": 19.7, "mean_absolute_difference_in_changes_between_members_as_percent_of_their_mean_size": 88.1}, "CCSD(T) against ωB97M-V": {"on_each_member's_sign": {"agree": 3, "disagree": 0}, "on_each_pair's_order": {"agree": 2, "disagree": 0, "too_close_to_tell": 1}, "mean_difference": 9.23, "mean_absolute_difference_as_percent_of_the_mean_size": 13.9, "mean_absolute_difference_in_changes_between_members_as_percent_of_their_mean_size": null}}}]}